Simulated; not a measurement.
{"formula": "Cs2SrNb6Cl18", "space_group": "R-3", "property": "magnetic ground state among collinear orders", "method": {"name": "r²SCAN+rVV10", "program": "dft", "known_error": "On insulators without a U in our tests, it told rightly whether a magnet has a net moment or is an antiferromagnet in 124 of 135, missed measured ordered moments by 0.4 μB on average, and gave an order to 9 of 22 that really have none. Its competing phases and elements may have used any of our builds. Put on one zero, their energies agreed within 0.13 meV per atom in nine of ten, but about one magnetic run in fifty ended in another state."}, "notes": ["The gap of a halide in r²SCAN+rVV10 is typically 25 to 35% too narrow, by our tests."], "values": {"magnetic_order": "none", "kind_of_order_is_decided_in_this_method": true, "net_moment_μB_per_formula_unit": 0.0}, "structure": {"cell": {"a": 9.459, "c": 26.184}, "sites": [["Cs", "6c", 0, 0, 0.277], ["Sr", "3a", 0, 0, 0], ["Nb", "18f", 0.0344, 0.1932, 0.5454], ["Cl", "18f", 0.0291, 0.2618, 0.9365], ["Cl", "18f", 0.0403, 0.2282, 0.3925], ["Cl", "18f", 0.0633, 0.2528, 0.166]], "relaxed_in": "r²SCAN+rVV10", "starting_structure": "a guess, made by putting other elements into another crystal's structure, and relaxing or resizing it with learned potentials"}, "ground_state": {"method": "r²SCAN+rVV10", "program": "dft", "energy_above_hull_meV_per_atom": 0}, "notes_on_the_results": {"notes": ["No lower state came from starting with parallel or opposed spins."]}}